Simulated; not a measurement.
{"formula": "Sc3Ag3Ge2Si", "space_group": "P-62m", "property": "orbital make-up of the electronic states", "method": {"name": "r²SCAN, with Löwdin's projections of the states", "program": "our DFT code", "known_error": "In our tests on 61 crystals, our DFT code and VASP agreed within 0.05 eV on a centre and 1 point on a share nine times in ten, but another choice of orbitals often changes a share by 10 to 60% of itself, and typically moves a centre by 0.1 eV, or by 0.3 for an early metal's d and 0.7 for a metal's p."}, "notes": ["Our DFT code projects the states on free atoms' orbitals, made orthogonal by Löwdin's method, and our own script averages over energy, so counts and shares are approximate.", "A shell's centre is the mean energy of the middle 80% of its filled states, over all its element's atoms, and its marks are the means around their 10% and 90% points. Its count includes its share of the bonds, so a formally empty shell has one too.", "Energies are from the Fermi level, and states are counted down to −12 eV, or −17 for Sc 3d, Ge 4s, Ge 4p and Si 3p. A shell may have gaps between its marks, so its centre is a mean and needn't be a level. Weight in a distant band can pull a mark far out, and the centre too.", "Densities of states are of both spins, and are converged to about 5%, except beside narrow peaks and in dips. Those at the Fermi level are averaged over about 0.1 eV, so beside a steep edge they take in its tail.", "The rest of the states lies in shells that aren't named, such as most elements' outer s, or in no orbital, as between the atoms. Most metals' empty p shells aren't projected on, so their neighbours' counts and shares take in part of that weight.", "The d shell of Sc is wide enough to take in part of the neighbours' states, so its weight in the filled states and at the Fermi level can be too high."], "values": {"filled_shells": {"Sc 3d": {"electrons_per_atom": 1.9, "centre_eV": -2.21, "lower_mark_eV": -6.7, "upper_mark_eV": -0.6}, "Ag 4d": {"electrons_per_atom": 9.7, "centre_eV": -5.7, "lower_mark_eV": -6.6, "upper_mark_eV": -4.3}, "Ge 4s": {"electrons_per_atom": 1.5, "centre_eV": -9.18, "lower_mark_eV": -10.2, "upper_mark_eV": -4.7}, "Ge 4p": {"electrons_per_atom": 3.5, "centre_eV": -2.88, "lower_mark_eV": -5.9, "upper_mark_eV": -1.1}, "Si 3p": {"electrons_per_atom": 3.6, "centre_eV": -3.16, "lower_mark_eV": -6.6, "upper_mark_eV": -0.8}}, "states_at_the_fermi_level_per_eV_per_atom": 0.15, "mean_states_per_eV_per_atom_in_ranges_from_the_fermi_level": {"−1.5 to 0 eV": 0.41, "−0.3 to 0 eV": 0.14, "0 to 0.3 eV": 0.17, "0 to 1.5 eV": 0.64}, "shares_at_the_fermi_level_percent": {"Sc 3d": 74, "Si 3p": 11, "Ag 4d": 4, "Ge 4p": 4, "the rest": 8}, "states_at_the_fermi_level_per_eV_per_atom_of_its_element": {"Sc 3d": 0.33, "Ag 4d": 0.016, "Ge 4s": 0.001, "Ge 4p": 0.024, "Si 3p": 0.14}}, "structure": {"cell": {"a": 6.852, "c": 4.002}, "sites": [["Sc", "3f", 0.4165, 0, 0], ["Ag", "3g", 0.752, 0, 0.5], ["Ge", "2d", "1/3", "2/3", 0.5], ["Si", "1a", 0, 0, 0]], "relaxed_in": "r²SCAN", "starting_structure": "a guess, made by putting other elements into another crystal's structure, and relaxing or resizing it with learned potentials"}, "ground_state": {"method": "r²SCAN", "program": "our DFT code", "energy_above_hull_meV_per_atom": 0, "magnetic_order": "none"}, "repeats": [{"of": "the analysis of the shells", "report": ["Our own script projected VASP's r²SCAN states of our DFT code's structure on free atoms' orbitals, made orthogonal by Löwdin's method, so counts and shares are approximate.", "Filled states per atom, of the shells that this analysis covers, with their centre, and in brackets their mean energies around the 10% and the 90% mark: Sc 3d, 1.9 electrons at −2.23 eV (−6.72 to −0.58); Ag 4d, 9.7 electrons at −5.70 eV (−6.56 to −4.32); Ge 4s, 1.4 electrons at −9.17 eV (−10.15 to −4.64); Ge 4p, 3.5 electrons at −2.89 eV (−5.94 to −1.05); Si 3p, 3.6 electrons at −3.17 eV (−6.60 to −0.78).", "Energies are from the Fermi level, and states are counted down to −12 eV, or −17 for Sc 3d, Ge 4s, Ge 4p and Si 3p. A shell may have gaps between its marks, and a little weight in a distant band can pull either one far out. The d shell of Sc is wide enough to take in part of its neighbours' states, so its count can be too high."]}, {"of": "the analysis of the Fermi level", "report": ["Our own script projected VASP's r²SCAN states of our DFT code's structure on free atoms' orbitals, made orthogonal by Löwdin's method, so counts and shares are approximate.", "States at the Fermi level, per eV and per atom of each element: Sc 3d 0.332, Ag 4d 0.017, Ge 4s 0.002, Ge 4p 0.024 and Si 3p 0.145. So the states there are 74% Sc 3d, 4% Ag 4d, 4% Ge 4p, 11% Si 3p and 8% in other orbitals. The d shell of Sc is wide enough to take in part of its neighbours' states, so its share can be too high.", "All the states, of both spins, per eV and atom: 0.150 at the Fermi level. Below it they average 0.136 over 0.3 eV and 0.412 over 1.5 eV, and above it 0.169 and 0.639.", "Within 1.5 eV of the Fermi level, and averaged over about 0.1 eV, that density is highest (1.16) at +1.05 eV. It is lowest (0.13) at −0.05 eV."]}], "notes_on_the_results": {"notes": ["Within 1.5 eV of the Fermi level the density of states, per eV and atom and averaged over about 0.1 eV, is highest (1.15) at +1.05 eV. Within 1.5 eV of the Fermi level it is lowest (0.13) at −0.05 eV."]}, "run_times": {"this_property": ["Our DFT code, r²SCAN single point with density of states (9 atoms, 324 k-points, 1,936-point k-mesh for the density of states): 77 s on 4 vCPUs (AMD EPYC)."]}}